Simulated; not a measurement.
{"formula": "Ce2PO2", "space_group": "P-3m1", "property": "Bader charges", "method": {"name": "r²SCAN, with Bader's analysis of the density", "program": "our DFT code", "known_error": "In our tests on over 100 crystals, our DFT code's and VASP's mean charges of an element differed by 0.01 e in the median, and by about 0.3 e at most, in perchlorates, where our DFT code's match a calculation with all the electrons."}, "notes": ["A Bader charge is not an oxidation state: in a salt it's usually smaller, and in an alloy it also counts how the atoms share the space.", "Our own script averages the atoms' charges, and gives any maximum of the density on a bond between two like atoms of a non-metal or metalloid to those atoms.", "Electrons between the atoms, as in an electride, count as an atom's unless the density has a maximum there.", "The remaining notes are on the crystal's structure and ground state.", "r²SCAN leaves the 4f electron of trivalent Ce at the Fermi level, which can make an insulator a metal. A partly filled 4f shell has several states in r²SCAN, and a calculation can end in one that is up to 0.1 eV per atom above the lowest.", "Without a U, r²SCAN can turn an insulating oxide or halide with moments into a metal.", "r²SCAN can give a metal moments that are too large, or that the real one lacks, and can choose the wrong order."], "caution": "The crystal's structure or ground state is in some doubt; see the notes after the results.", "structure": {"cell": {"a": 3.95, "c": 6.781}, "sites": [["Ce", "2d", "1/3", "2/3", 0.2756], ["P", "1a", 0, 0, 0], ["O", "2d", "1/3", "2/3", 0.6234]], "relaxed_in": "r²SCAN", "starting_structure": "a guess, made by putting other elements into another crystal's structure, and relaxing or resizing it with learned potentials"}, "values": {"mean_charges_e": {"Ce": 2.04, "P": -1.47, "O": -1.3}, "mean_basin_volumes_Å3": {"Ce": 18.0, "P": 27.9, "O": 13.9}}, "ground_state": {"method": "r²SCAN", "program": "our DFT code", "energy_above_hull_meV_per_atom": 0, "magnetic_order": "antiferromagnetic", "kind_of_order_is_decided_in_this_method": false}, "notes_on_the_results": {"notes": ["The remaining notes are on the crystal's structure and ground state.", "The magnetic order is undecided, since the lowest states are too close to rank with confidence."]}, "run_times": {"this_property": ["Our DFT code, r²SCAN single point with Bader charges (10 atoms, 676 k-points, spin-polarised): 27 s on 16 vCPUs (Intel Xeon)."]}}